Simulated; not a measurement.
{"title": "H dissolved in Ti₅Si₃, between its sites and at its vacancies", "series": ["H in silicides, at vacancies", "H in silicides, between the sites", "Light impurities in Ti₅Si₃, at Si vacancies", "Light impurities in Ti₅Si₃, at Ti vacancies", "Light impurities in Ti₅Si₃, between the sites"], "method": "Plane-wave PAW DFT in VASP 6.6.1, in a neutral periodic cell of the ideal crystal, of fixed size, with no spin–orbit coupling. The supercells have no spin, though PBEsol tested the guest's main structures for a moment. The learned potentials PET-OMat-S 1.0 and PET-MAD-S 1.6 proposed structures and shaped the optimiser's steps, and give none of the values. r²SCAN relaxed them with quicker settings: a coarse 2×2×2 k-mesh, a smearing of 0.2 eV, a cutoff of 400 eV, and softer PAW datasets, some with fewer semicore shells. Those also gave the guest's force constants, by central differences with the host held still. Its final energies are single points at 500 eV, with the recommended or harder datasets, on a 5×5×4 mesh in the coarse mesh's density (Harris's energy), extrapolated from a smearing of 0.1 eV to none. For those each structure was given any symmetry that it had within 0.1 Å, and stretched to those datasets' lattice, which was relaxed at 800 eV. r²SCAN+rVV10, PBEsol and RPBE gave single points at those structures on the coarse mesh, stretched to each one's own lattice (for r²SCAN+rVV10 only to first order, by the pressure), and take r²SCAN's correction for the mesh and its force constants. Each relaxed its own gases and elements.", "search": "Each potential relaxed the guest from starts all over the crystal and within 2.8 Å of each vacancy, and shook the lowest forms. Forms with a neighbour of another element in the vacancy, and the guest at that neighbour's site, were also sought. r²SCAN screened the unlike low ones by single points, and relaxed the likeliest. A lower form can be missed, and the guest meets no other defect or guest. Twenty random cases were searched again, harder and from another seed but with the same potentials. They gave no lower interstitial, and one trap that was 0.04 eV lower. ", "definitions": "A solution energy is that of putting one guest atom in the crystal, in the lowest form found, and is positive where that costs energy. It's static unless it has the zero-point energies, of the guest and the gas alone. At a vacancy the guest may take the empty site or lie beside it, and the removed atom joins its own pure element (diamond-cubic Si; hexagonal close-packed Ti), so those energies are lower in a crystal that is poor in that element, and the sites are not for one equilibrium. A binding energy is that gained when an interstitial guest meets a vacancy that is already there. A solubility is the guests per host atom in equilibrium with 1 bar of each named gas, for an ideal gas and guests that don't meet. Above about −2 it only says how far the guest's activity must fall for the solution to be dilute, and any compound that the guest forms with the host would cap it. Values at a temperature count the guest's own harmonic vibrations and its equivalent places, but not the host's vibrations, expansion, melting or changes of phase, which can be worth a decade or two. A relaxation volume is the defect's swelling of the crystal at a fixed shape: the rise in the cell's pressure times its volume, over the bulk modulus for an even scaling of the perfect crystal. A free crystal's can differ much where the crystal is anisotropic or its atoms shift under pressure, and a small one even in sign. The strain energy is roughly what the even swelling would release, and hasn't been taken off.", "known_errors": "We found no sound measurement for this sort of guest and host, so these values are unchecked. In tests, a still finer mesh moved solution and binding energies by up to 0.07 eV (6%) in eight cases, harder datasets at 600 eV by up to 0.04 eV (1%) in six, and a self-consistent density moved five solution energies by up to 0.03 eV (1%). Seventeen metals' vacancies were within 3% of a second program's. The fine mesh's own correction can be 0.6 eV (20 to 60%), so the other methods, which borrow it, aren't wholly independent. The cell's size wasn't tested. Relaxation volumes come from the coarse mesh, and were up to 12% off for five interstitials, and probably about 20% for copper's vacancy, though one doubtful test gave 50%.", "host": {"name": "Ti₅Si₃", "structure": "Mn₅Si₃ type", "space_group": "P6_3/mcm (193)", "r²SCAN lattice constants, Å": [7.452, 7.452, 5.116], "r²SCAN bulk modulus, under a uniform stretch with no relaxation, GPa": 154, "supercell": "144 sites, about 13 Å or more from their images", "formation energy, eV per atom": {"r²SCAN": -0.81, "r²SCAN+rVV10": -0.82, "PBEsol": -0.83, "RPBE": -0.75}, "r²SCAN mean Bader charges, e": {"Ti": 1.12, "Si": -1.87}}, "forms": {"as an interstitial": {"solution energy, eV": {"from H₂ gas": {"static": {"r²SCAN": -0.62, "r²SCAN+rVV10": -0.67, "PBEsol": -0.75, "RPBE": -0.38}, "with zero-point energies": {"r²SCAN": -0.62, "r²SCAN+rVV10": -0.68, "PBEsol": -0.75, "RPBE": -0.38}}}, "agreement": "r²SCAN, r²SCAN+rVV10, PBEsol and RPBE put the static solution energy from H₂ gas from -0.75 to -0.38 eV, a spread of 60% of r²SCAN's value.", "log₁₀ of the solubility in this form": {"under H₂": {"100 °C": {"r²SCAN": 4.8, "r²SCAN+rVV10": 5.5, "PBEsol": 6.5, "RPBE": 1.5}, "400 °C": {"r²SCAN": 0.8, "r²SCAN+rVV10": 1.2, "PBEsol": 1.8, "RPBE": -1.0}, "800 °C": {"r²SCAN": -0.9, "r²SCAN+rVV10": -0.7, "PBEsol": -0.4, "RPBE": -2.1}}}, "r²SCAN's lowest form": {"form": "The guest lies 2.26 Å from the nearest site, which is one of Ti.", "guest's nearest atoms' distances, Å": {"Ti": [2.27, 2.27, 2.27, 2.27, 2.27, 2.27]}, "guest's Bader charge, e": -0.68, "guest's Bader volume, Å³": 7.2, "quanta of the guest's vibrations, meV": [86, 87, 87], "relaxation volume, Å³": -0.5, "strain energy of the fixed cell, eV": 0.0, "atoms around the guest (x y z from it, Å)": "Ti 0.94 1.62 -1.28; Ti -1.87 0.00 -1.28; Ti 0.94 -1.62 -1.28; Ti -0.94 1.62 1.28; Ti 1.87 0.00 1.28; Ti -0.94 -1.62 1.28; Si -1.46 2.53 -1.28; Si 2.92 0.00 -1.28; Si -1.46 -2.53 -1.28; Si 1.46 2.53 1.28; Si -2.92 0.00 1.28; Si 1.46 -2.53 1.28"}}, "at the Si vacancy": {"lone vacancy's formation energy, eV": {"r²SCAN": 4.09, "r²SCAN+rVV10": 4.19, "PBEsol": 4.18, "RPBE": 3.74}, "solution energy, with the making of the vacancy, eV": {"from H₂ gas": {"static": {"r²SCAN": 3.06, "r²SCAN+rVV10": 3.12, "PBEsol": 3.09, "RPBE": 2.97}, "with zero-point energies": {"r²SCAN": 3.12, "r²SCAN+rVV10": 3.18, "PBEsol": 3.15, "RPBE": 3.03}}}, "binding energy, eV": {"static": {"r²SCAN": 0.4, "r²SCAN+rVV10": 0.4, "PBEsol": 0.34, "RPBE": 0.39}, "with zero-point energies": {"r²SCAN": 0.34, "r²SCAN+rVV10": 0.34, "PBEsol": 0.28, "RPBE": 0.33}}, "agreement": "r²SCAN, r²SCAN+rVV10, PBEsol and RPBE put the static binding energy from 0.34 to 0.40 eV, a spread of 15% of r²SCAN's value.", "log₁₀ of the vacancies per host atom that would trap half of the guests": {"100 °C": {"r²SCAN": -5.8, "r²SCAN+rVV10": -5.7, "PBEsol": -4.9, "RPBE": -5.6}, "400 °C": {"r²SCAN": -3.6, "r²SCAN+rVV10": -3.6, "PBEsol": -3.1, "RPBE": -3.5}, "800 °C": {"r²SCAN": -2.6, "r²SCAN+rVV10": -2.6, "PBEsol": -2.3, "RPBE": -2.5}}, "in r²SCAN": {"form": "The guest lies 1.26 Å from the nearest site, which is one of Si. Site with no atom of its own within 0.7 Å: Si (1.3 Å from the guest).", "guest's nearest atoms' distances, Å": {"Ti": [1.91, 1.91, 1.91]}, "guest's Bader charge, e": -0.78, "guest's Bader volume, Å³": 7.7, "quanta of the guest's vibrations, meV": [85, 147, 149], "relaxation volume, Å³": -3.8, "strain energy of the fixed cell, eV": 0.0, "atoms around the guest (x y z from it, Å)": "Ti 1.79 -0.03 0.66; Ti -0.87 -1.57 0.66; Ti 0.01 -0.01 -1.91; Ti 0.87 2.66 -0.59; Ti -2.74 0.58 -0.59; Si 2.38 0.91 -1.86; Si -1.98 -1.60 -1.86; Si -1.35 2.34 -1.88; Ti -0.01 0.01 3.32; Ti 0.86 2.66 1.95; Ti -2.74 0.58 1.95"}}, "at the Ti vacancy": {"site": "Ti has 2 kinds of site, and its lowest vacancy found is on the Wyckoff site 4d alone, and on the site 6g with the guest, so the binding energy includes that move.", "lone vacancy's formation energy, eV": {"r²SCAN": 2.88, "r²SCAN+rVV10": 2.95, "PBEsol": 2.99, "RPBE": 2.66}, "solution energy, with the making of the vacancy, eV": {"from H₂ gas": {"static": {"r²SCAN": 2.7, "r²SCAN+rVV10": 2.76, "PBEsol": 2.71, "RPBE": 2.69}, "with zero-point energies": {"r²SCAN": 2.7, "r²SCAN+rVV10": 2.77, "PBEsol": 2.73, "RPBE": 2.7}}}, "binding energy, eV": {"static": {"r²SCAN": -0.43, "r²SCAN+rVV10": -0.48, "PBEsol": -0.48, "RPBE": -0.4}, "with zero-point energies": {"r²SCAN": -0.45, "r²SCAN+rVV10": -0.5, "PBEsol": -0.49, "RPBE": -0.42}}, "agreement": "r²SCAN, r²SCAN+rVV10, PBEsol and RPBE put the static binding energy from -0.48 to -0.40 eV, a spread of 19% of r²SCAN's value.", "note": "The guest is hardly bound, or repelled, at the places tried near that vacancy, and one further off may bind it more.", "in r²SCAN": {"form": "The guest lies 2.02 Å from the nearest site, which is one of Ti. Site with no atom of its own within 0.7 Å: Ti (2.5 Å from the guest).", "guest's nearest atoms' distances, Å": {"Ti": [2.02, 2.21, 2.21, 2.34, 2.34]}, "guest's Bader charge, e": -0.67, "guest's Bader volume, Å³": 8.0, "quanta of the guest's vibrations, meV": [77, 86, 126], "relaxation volume, Å³": -0.7, "strain energy of the fixed cell, eV": 0.0, "atoms around the guest (x y z from it, Å)": "Ti -0.86 1.49 -1.06; Ti -0.85 -1.72 -1.10; Ti 1.91 -0.12 -1.10; Ti -1.80 -0.11 1.50; Ti 0.99 1.50 1.50; Si -2.86 -0.12 -1.07; Si 1.53 2.42 -1.07; Si -1.40 2.43 1.50; Si 1.54 -2.66 -1.18; Si -1.31 -2.63 1.49; Si 2.93 -0.19 1.49"}}}, "run_times": ["a perfect crystal, relaxed in r²SCAN in VASP, 4 runs (2 to 16 atoms): 74 to 978 s each on 32 vCPUs (AMD EPYC, Intel Xeon).", "a perfect crystal, relaxed in PBEsol in VASP, 3 runs (2 to 16 atoms): 35 to 605 s each on 32 vCPUs (AMD EPYC).", "a perfect crystal, relaxed in RPBE in VASP, 3 runs (2 to 16 atoms): 33 to 702 s each on 32 vCPUs (AMD EPYC, Intel Xeon).", "a perfect crystal, relaxed in r²SCAN+rVV10 in VASP, 3 runs (2 to 16 atoms): 77 to 1,237 s each on 32 vCPUs (AMD EPYC).", "a reference gas, relaxed in r²SCAN in VASP, with its vibrations (2 atoms): 197 s on 16 vCPUs (AMD EPYC).", "a reference gas, relaxed in PBEsol in VASP, with its vibrations (2 atoms): 195 s on 16 vCPUs (AMD EPYC).", "a reference gas, relaxed in RPBE in VASP, with its vibrations (2 atoms): 90 s on 16 vCPUs (AMD EPYC).", "a reference gas, relaxed in r²SCAN+rVV10 in VASP, with its vibrations (2 atoms): 550 s on 16 vCPUs (AMD EPYC).", "single points in r²SCAN and r²SCAN+rVV10 in VASP, with Bader charges by critic2, and r²SCAN's levels on the fine mesh, 11 runs (143 to 145 atoms): 5,088 to 15,656 s each on 32 vCPUs (AMD EPYC, Intel Xeon).", "a PBEsol single point in VASP, on the coarse mesh, 11 runs (143 to 145 atoms): 1,165 to 2,837 s each on 16 vCPUs (AMD EPYC, Intel Xeon).", "a RPBE single point in VASP, on the coarse mesh, 11 runs (143 to 145 atoms): 1,519 to 3,492 s each on 16 vCPUs (AMD EPYC, Intel Xeon).", "a search for forms and paths with the learned potential PET-OMat-S 1.0, which only proposes structures (145 atoms): 590 s on 8 vCPUs (AMD EPYC).", "a search for forms and paths with the learned potential PET-MAD-S 1.6, which only proposes structures (145 atoms): 946 s on 8 vCPUs (AMD EPYC).", "the choice of the next runs, with any further paths from the learned potential PET-OMat-S 1.0, 9 runs: 2 to 109 s each on 4 vCPUs (AMD EPYC, Intel Xeon).", "a r²SCAN single point in VASP, to screen a proposed structure, 34 runs (143 to 145 atoms): 923 to 2,480 s each on 16 vCPUs (AMD EPYC, Intel Xeon).", "a r²SCAN relaxation in VASP, with the guest's force constants, 6 runs (144 to 145 atoms): 2,827 to 5,820 s each on 32 vCPUs (AMD EPYC, Intel Xeon).", "a r²SCAN search for a saddle in VASP, with the guest's force constants and a descent to its ends, 7 runs (145 atoms): 3,391 to 16,236 s each on 32 vCPUs (AMD EPYC, Intel Xeon).", "a r²SCAN search for a saddle in VASP, from an elastic band, with the guest's force constants and a descent to its ends (145 atoms): 4,487 s on 32 vCPUs (AMD EPYC).", "PBEsol single points in VASP, with and without spin, 4 runs (144 to 145 atoms): 3,092 to 4,096 s each on 16 vCPUs (AMD EPYC, Intel Xeon).", "a search for single sites' forms with the learned potential PET-MAD-S 1.6, which only proposes structures, 2 runs (143 atoms): 590 to 651 s each on 4 vCPUs (AMD EPYC).", "a search for single sites' forms with the learned potential PET-OMat-S 1.0, which only proposes structures, 2 runs (143 atoms): 392 to 451 s each on 4 vCPUs (AMD EPYC).", "a r²SCAN relaxation in VASP, 2 runs (143 atoms): 2,136 to 2,304 s each on 32 vCPUs (AMD EPYC).", "a search for the guest's forms at a vacancy with the learned potential PET-OMat-S 1.0, which only proposes structures, 4 runs (144 atoms): 175 to 446 s each on 8 vCPUs (AMD EPYC, Intel Xeon).", "a search for the guest's forms at a vacancy with the learned potential PET-MAD-S 1.6, which only proposes structures, 2 runs (144 atoms): 285 to 328 s each on 8 vCPUs (AMD EPYC)."]}